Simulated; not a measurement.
{"formula": "Ag4PoSe", "space_group": "Amm2", "property": "plasma frequency and Fermi velocity", "method": {"name": "r²SCAN", "program": "The DFT code and BoltzTraP2 26.3.1", "known_error": "In our tests on 28 metals, its plasma frequencies missed the measured ones by 13% in the median and were mostly too high, most of all in the magnets Fe and FeSn, at 1.7 and 2.6 times the measured."}, "notes": ["The remaining notes are on the crystal's structure and ground state.", "Nearly all the compounds of Po from which the hull is built are copies of like elements' compounds, so a missing competing phase is likelier than usual.", "r²SCAN puts Cu's and Ag's filled d levels too high, so such a compound's gap is typically 0.6 to 1.1 eV too narrow, and can close."], "caution": "Some of these results are doubtful; see the notes after them.", "structure": {"cell": {"a": 6.705, "b": 7.195, "c": 5.825}, "sites": [["Ag", "8f", 0.2748, 0.1977, 0], ["Po", "2a", 0, 0, 0.3132], ["Se", "2b", 0.5, 0, 0.6806]], "relaxed_in": "r²SCAN", "starting_structure": "a guess, made by putting other elements into another crystal's structure, with its cell estimated from like compounds, by learned potentials and a fit to DFT's volumes"}, "values": {"plasma_frequency_eV": null, "rms_fermi_velocity_1e5_m_per_s": null, "resistivity_times_mean_free_path_1e-16_ohm_m2": null}, "ground_state": {"method": "r²SCAN", "program": "dft", "energy_above_hull_meV_per_atom": 43, "magnetic_order": "none"}, "notes_on_the_results": {"notes": ["BoltzTraP2 interpolated the bands from 4598 irreducible k-points. The sums over the Fermi surface are at 300 K, without spin–orbit coupling. The plasma frequency is Drude's, unscreened. All electrons are taken to have one mean free path λ, which isn't calculated. Correlations that make electrons heavier are left out. The figures below failed a check, so they are only a guide, and aren't given as values.", "The plasma frequency is 0.24 eV along a, 0.22 along c and 0.21 along b, with a root mean square of 0.23. The root-mean-square velocity is 2.40 × 10⁵ m/s. On their own k-mesh, these sums have 0.008 states per eV and atom at the Fermi level.", "The resistivity times λ is 2200 × 10⁻¹⁶ Ω m² along a, 2700 along c and 3100 along b, with a harmonic mean of 2600. A product of over 999 isn't given as a value, since it is only rough, and the k-mesh's noise can make it far too low.", "With under 0.02 states per eV and atom at the Fermi level the sums are unsure, since the k-meshes may miss or misjudge such small pockets of carriers. The valence and conduction bands overlap by next to nothing, if at all, so the number of carriers depends strongly on the temperature."]}, "run_times": {"this_property": ["r²SCAN single point with band energies (6 atoms, 192 k-points, bands at 103 k-points): 56 s on 4 vCPUs (Intel Xeon).", "r²SCAN single point with band energies, 12 runs (6 atoms, 192 k-points): from 12 s (bands at 252 k-points) to 2.0 min (bands at 1,150 k-points) on 16 vCPUs, summing to 9.4 min.", "BoltzTraP2, band interpolation and Boltzmann transport, 4 runs (6 atoms, 3 bands): from 2 s (103 irreducible k-points) to 18 s (1,688 irreducible k-points) on 4 vCPUs (AMD EPYC), summing to 27 s.", "BoltzTraP2, band interpolation and Boltzmann transport (6 atoms, 3 bands, 4,598 irreducible k-points): 70 s on 32 vCPUs (AMD EPYC).", "Together these used 3.2 vCPU-hours."]}}